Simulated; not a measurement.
{"material": "P4₁2₁2 MgAs₄(100) on P2₁/c Ba₂TiO₄(10-1)", "family": "junctions of semiconductors and insulators", "design": {"substrate": "Ba2TiO4", "film": "MgAs4", "fit": 1}, "method": "One abrupt interface between two stoichiometric slabs in vacuum, at 0 K, with the film strained to the substrate. Indices are on the axes of each space group's standard setting. Each crystal was relaxed beforehand in r²SCAN+rVV10 in VASP. The learned potential PET-MAD ranked its faces and endings, and with D3 chose the arrangement, and but for magnetic metals and some other magnets set the film's thinning and inner displacements and each slab's far face, which DFT holds as they are. r²SCAN+rVV10 in our DFT code (PAW, 480 eV, dipole correction) relaxed up to 6 Å on each side of the interface, and the same atoms of each slab alone, for up to three pairs of endings. The values are those of the pair with the highest work of separation less the cost of its two cuts, which is the potential's less what the bare slabs gain in DFT. Band edges are those of the unstrained bulk crystals in HSE06, plus any spin–orbit shift from r²SCAN in VASP, lined up by the atoms' potentials in each slab's middle, and followed to the interface along any field there.", "check_against_measurements": {"summary": "The valence offsets were compared with published measurements on 103 pairs, whatever face was measured, and the conduction offsets on 40, many of them derived from measured gaps. They were 0.91 and 0.93 eV off (root mean square). Half of the valence offsets were within 0.38 eV, but 19 missed by over 1 eV, and the worst by 3.9 eV. Sorted afterwards, those with a face that is said to be made neutral by a partly filled plane, or with a warning of a field, did no better than predicting no change, and those with a gap of over 6 eV were about 1.2 eV off. The work and the dipole are unchecked. About a fifth of the library was added after this comparison: most of its magnets, ordered alloys and semimetals, every crystal of over 24 atoms, and those with Pr, Nd or a noble gas.", "properties": {"valence offset": {"bar": "missed, with a mean error in a change of 0.92 eV, against a bar of 0.35 and 1.76 for predicting no change", "least_change_taken_as_resolved": "0.95 eV"}, "conduction offset": {"bar": "missed, with a mean error in a change of 0.70 eV, against a bar of 0.35 and 1.42 for predicting no change", "least_change_taken_as_resolved": "0.95 eV"}}}, "warnings": ["Only those faces of Ba₂TiO₄ that have small cells were tried, so it may have one of lower energy.", "Nothing tests how far the two crystals would react in time, or whether this interface could be grown. Other faces, endings or oxygen contents can give very different values."], "caution": "Some of these results are doubtful; see the notes after them.", "substrate": {"formula": "Ba2TiO4", "space_group": "P2_1/c", "lattice_lengths_A": [6.095, 7.654, 11.82], "face": "(10-1)", "cells_in_the_ending": 1, "outer_planes_before_relaxing": "O₂, O₂ at 1.2 Å, Ba₄Ti₂ at 1.5 Å, O₂ at 1.8 Å (the cut goes through a plane of O₄, and leaves it partly filled, with O₂)", "on_the_relaxed_bare_face": "each element's outermost atom lies at a depth of 0.0 Å for O, 0.5 Å for Ba and 1.2 Å for Ti", "hse06_gap_eV": 5.76, "r2scan_rvv10_gap_without_spin_orbit_coupling_eV": 4.77, "spin_orbit_coupling_included": true, "bare_ionisation_energy_eV": 6.06, "bare_electron_affinity_eV": 0.3}, "film": {"formula": "MgAs4", "space_group": "P4_12_12", "lattice_lengths_A": [5.401, 5.401, 15.846], "face": "(100)", "cells_in_the_ending": 1, "outer_planes_before_relaxing": "Mg, As at 0.9 Å, As₂ at 1.5 Å, As at 2.0 Å (the cut goes through a plane of As₃, and leaves it partly filled, with As)", "on_the_relaxed_bare_face": "each element's outermost atom lies at a depth of 0.0 Å for As and 0.2 Å for Mg", "note": "The lattice lengths are the unstrained crystal's, and the bare levels the strained film's.", "hse06_gap_eV": 1.4, "r2scan_rvv10_gap_without_spin_orbit_coupling_eV": 1.08, "spin_orbit_coupling_included": true, "bare_ionisation_energy_eV": 4.69, "bare_electron_affinity_eV": 3.29}, "fit": "2 cells of MgAs₄(100) on 2 of Ba₂TiO₄(10-1), with [010] along [101], in 160.7 Å² and 348 atoms; the film is strained by −2.8% and −3.4% in the plane and +2.5% along its normal", "values": {"valence_offset_eV": 2.59, "conduction_offset_eV": -1.77, "work_of_separation_J_per_m2": 0.8, "shortest_distance_across_A": 1.86, "interface_dipole_eV": 1.22, "alignment": "straddling (type I), with the lower conduction edge in MgAs₄ and the higher valence edge in MgAs₄"}, "standard_errors": {}, "definitions": {"valence_offset_eV": "The film's valence edge less the substrate's.", "conduction_offset_eV": "The film's conduction edge less the substrate's.", "work_of_separation_J_per_m2": "The energy to part the interface into two relaxed slabs, with the film still strained.", "shortest_distance_across_A": "The shortest distance between an atom of the substrate and one of the film.", "interface_dipole_eV": "How far joining raises the film's levels against the substrate's, from where a common vacuum level puts them."}, "search": ["the learned potential PET-MAD, with D3's dispersion, relaxed 64 placings of 2 pairs of endings, and has a work of separation of 0.88 J/m² for this one", "Ba₂TiO₄ ends, before relaxing and in one cell of its face, in O₂, O₂ at 1.2 Å, Ba₄Ti₂ at 1.5 Å, O₂ at 1.8 Å (the cut goes through a plane of O₄, and leaves it partly filled, with O₂)", "MgAs₄ ends, before relaxing and in one cell of its face, in Mg, As at 0.9 Å, As₂ at 1.5 Å, As at 2.0 Å (the cut goes through a plane of As₃, and leaves it partly filled, with As)", "MgAs₄ is chiral, and the search may have laid it in either hand"], "other_endings": ["in the same DFT with MgAs₄ ending in Mg, As at 1.1 Å, As at 1.5 Å, As at 2.0 Å (the cut goes through a plane of As₂, and leaves it partly filled, with As), which ranks 0.15 J/m² behind: valence offset +2.28 eV, conduction offset −2.08 eV, dipole +1.24 eV and work of separation 0.62 J/m², with a bare ionisation energy of 5.02 eV for MgAs₄ and Mg–O nearest across (its joined cell's furthest atom, of Ba, moved 1.95 Å; less sure, for states deep in a bare slab's gap, a rearranged joined cell and a rearranged bare slab)"], "bonding": "shortest distance across 1.86 Å (As–O, the film's atom first); contacts within 1.17 times their covalent radii and 0.7 Å of both atoms' shortest: As–O 0.6 per nm² at 1.86 Å, Mg–O 2.5 per nm² at 1.95–1.98 Å, As–Ba 7.5 per nm² at 3.25–3.74 Å", "structure": {"cell_A": [[0.0, 10.497, 0.0], [-15.307, 0.0, 0.0], [0.0, 0.0, 57.6]], "symbols": "O O O O Ba Ba Ti Ti Ba Ba O O O O O O O O Ba Ba Ti Ti Ba Ba O O O O O O O O Ba Ba Ti Ti Ba Ba O O O O O O O O Ba Ba Ti Ti Ba Ba O O O O O O O O Ba Ba Ti Ti Ba Ba O O O O O O O O Ba Ba Ti Ti Ba Ba O O O O O O O O Ba Ba Ti Ti Ba Ba O O O O O O O O Ba Ba Ti Ti Ba Ba O O O O O O O O Ba Ba Ti Ti Ba Ba O O O O O O O O Ba Ba Ti Ti Ba Ba O O O O O O O O Ba Ba Ti Ti Ba Ba O O O O O O O O Ba Ba Ti Ti Ba Ba O O O O Mg As As As As Mg As As As As As As As As Mg Mg As As As As As As As As Mg Mg As As As As As As As As Mg Mg As As As As As As As As Mg Mg As As As As As As As As Mg Mg As As As As As As As As Mg Mg As As As As As As As As Mg Mg As As As As As As As As Mg As As As As Mg Mg As As As As Mg As As As As As As As As Mg Mg As As As As As As As As Mg Mg As As As As As As As As Mg Mg As As As As As As As As Mg Mg As As As As As As As As Mg Mg As As As As As As As As Mg Mg As As As As As As As As Mg Mg As As As As As As As As Mg As As As As Mg", "substrate_atoms": 168, "positions_from_the_learned_potential_A": [[-6.72, 0.41, 6.91], [-2.83, 2.4, 7.02], [-2.38, 5.27, 8.03], [-3.95, 9.78, 7.63], [-3.86, 7.31, 8.32], [-1.61, 0.28, 7.85], [-1.94, 3.52, 8.11], [-5.68, 10.09, 8.12], [-5.46, 2.6, 7.38], [-7.64, 6.22, 8.55], [-7.75, 3.46, 8.06], [-6.34, 8.5, 8.69], [-5.73, 0.83, 9.49], [-2.36, 2.92, 9.78], [-5.26, 5.77, 9.75], [-1.76, 7.61, 9.81], [-1.43, 10.44, 10.66], [-0.09, 5.06, 10.97], [-15.29, 2.29, 10.95], [-2.67, 5.15, 11.12], [-2.12, 8.81, 11.13], [-5.98, 5.25, 11.32], [-6.45, 8.9, 11.32], [-3.84, 1.31, 11.33], [-3.9, 8.92, 11.33], [-5.21, 3.67, 11.76], [-5.62, 6.48, 12.61], [-1.34, 8.31, 12.71], [-6.31, 0.73, 12.75], [-2.03, 2.57, 12.85], [-2.44, 5.36, 13.79], [-3.74, 0.06, 14.04], [-3.82, 7.77, 14.11], [-1.21, 0.15, 14.15], [-1.69, 3.74, 14.19], [-5.51, 0.24, 14.31], [-5.03, 3.82, 14.35], [-7.65, 6.7, 14.4], [-7.57, 3.91, 14.46], [-6.27, 9.12, 14.72], [-5.86, 1.41, 15.66], [-2.49, 3.25, 15.75], [-5.17, 6.16, 15.79], [-1.79, 8.0, 15.89], [-1.38, 0.29, 16.83], [-0.08, 5.49, 17.09], [-0.0, 2.7, 17.15], [-2.62, 5.58, 17.19], [-2.14, 9.17, 17.23], [-5.97, 5.67, 17.35], [-6.45, 9.25, 17.39], [-3.83, 1.64, 17.44], [-3.91, 9.34, 17.5], [-5.21, 4.05, 17.76], [-5.62, 6.84, 18.7], [-1.34, 8.68, 18.8], [-6.31, 1.09, 18.83], [-2.03, 2.93, 18.93], [-2.39, 5.7, 19.81], [-3.76, 0.42, 20.09], [-3.81, 8.04, 20.22], [-1.28, 0.56, 20.23], [-1.67, 4.1, 20.26], [-5.51, 0.58, 20.43], [-4.97, 4.07, 20.43], [-7.57, 7.08, 20.53], [-7.55, 4.27, 20.58], [-6.25, 9.45, 20.83], [-5.88, 1.79, 21.74], [-2.38, 3.48, 21.81], [-5.25, 6.32, 21.61], [-1.85, 8.56, 22.09], [-1.31, 0.74, 22.97], [-15.16, 6.04, 23.06], [-0.07, 3.27, 23.07], [-2.17, 6.56, 24.4], [-2.33, 9.78, 23.31], [-5.68, 5.9, 23.32], [-6.2, 9.08, 23.66], [-3.75, 2.27, 23.66], [-4.03, 10.26, 23.35], [-5.35, 4.14, 23.52], [-4.72, 7.08, 24.28], [-1.77, 9.06, 24.96], [-14.37, 0.41, 6.91], [-10.48, 2.4, 7.02], [-10.04, 5.27, 8.03], [-11.6, 9.78, 7.63], [-11.51, 7.31, 8.32], [-9.26, 0.28, 7.85], [-9.59, 3.52, 8.11], [-13.34, 10.09, 8.12], [-13.12, 2.6, 7.38], [-15.29, 6.22, 8.55], [-0.1, 3.46, 8.06], [-14.0, 8.5, 8.69], [-13.38, 0.83, 9.49], [-10.01, 2.92, 9.78], [-12.91, 5.77, 9.75], [-9.42, 7.61, 9.81], [-9.09, 10.44, 10.66], [-7.74, 5.06, 10.97], [-7.63, 2.29, 10.95], [-10.32, 5.15, 11.12], [-9.77, 8.81, 11.13], [-13.64, 5.25, 11.32], [-14.1, 8.9, 11.32], [-11.5, 1.31, 11.33], [-11.55, 8.92, 11.33], [-12.87, 3.67, 11.76], [-13.28, 6.48, 12.61], [-8.99, 8.31, 12.71], [-13.97, 0.73, 12.75], [-9.69, 2.57, 12.85], [-10.1, 5.36, 13.79], [-11.4, 0.06, 14.04], [-11.48, 7.77, 14.11], [-8.86, 0.15, 14.15], [-9.34, 3.74, 14.19], [-13.17, 0.24, 14.31], [-12.69, 3.82, 14.35], [-15.3, 6.7, 14.4], [-15.22, 3.91, 14.46], [-13.92, 9.12, 14.72], [-13.51, 1.41, 15.66], [-10.14, 3.25, 15.75], [-12.82, 6.16, 15.79], [-9.45, 8.0, 15.89], [-9.04, 0.29, 16.83], [-7.74, 5.49, 17.09], [-7.66, 2.7, 17.15], [-10.28, 5.58, 17.19], [-9.79, 9.17, 17.23], [-13.62, 5.67, 17.35], [-14.1, 9.25, 17.39], [-11.48, 1.64, 17.44], [-11.56, 9.34, 17.5], [-12.86, 4.05, 17.76], [-13.28, 6.84, 18.7], [-8.99, 8.68, 18.8], [-13.97, 1.09, 18.83], [-9.69, 2.93, 18.93], [-10.01, 5.76, 19.85], [-11.44, 0.56, 20.31], [-11.46, 8.08, 20.24], [-8.8, 0.46, 20.21], [-9.29, 4.13, 20.26], [-13.23, 0.56, 20.4], [-12.65, 4.04, 20.3], [-0.05, 7.04, 20.49], [-15.2, 4.21, 20.53], [-13.87, 9.4, 20.81], [-13.7, 1.6, 21.83], [-10.01, 3.74, 21.89], [-12.83, 6.21, 21.47], [-9.38, 8.53, 22.33], [-9.09, 0.85, 22.74], [-7.49, 6.15, 23.32], [-7.65, 3.06, 23.14], [-10.01, 6.15, 23.35], [-9.53, 9.83, 23.61], [-13.37, 6.09, 23.16], [-14.27, 9.75, 23.43], [-11.42, 1.98, 23.1], [-11.29, 10.07, 24.09], [-12.63, 4.48, 23.72], [-12.51, 7.56, 23.8], [-8.35, 9.67, 25.01], [-1.16, 6.07, 50.52], [-14.26, 4.59, 50.69], [-11.67, 7.08, 50.21], [-3.4, 5.01, 49.96], [-0.28, 3.06, 49.38], [-4.64, 6.85, 48.52], [-13.01, 5.62, 48.86], [-10.41, 2.8, 48.52], [-1.88, 4.47, 48.12], [-6.73, 3.27, 47.96], [-14.29, 7.32, 47.6], [-9.23, 6.18, 47.42], [-2.76, 7.78, 47.0], [-5.45, 4.92, 46.75], [-12.36, 3.73, 46.79], [-0.86, 6.23, 46.07], [-7.87, 7.63, 46.02], [-10.46, 5.18, 45.6], [-4.07, 3.55, 45.28], [-14.27, 4.68, 45.1], [-6.65, 5.86, 44.9], [-11.69, 7.01, 44.64], [-2.84, 5.41, 44.45], [-0.23, 2.96, 44.02], [-8.56, 4.26, 43.91], [-4.75, 6.89, 43.32], [-13.08, 5.58, 43.23], [-10.5, 2.79, 42.8], [-1.63, 4.39, 42.61], [-6.66, 3.23, 42.34], [-14.32, 7.34, 42.13], [-9.28, 6.18, 41.87], [-2.82, 7.78, 41.68], [-5.44, 4.99, 41.25], [-12.41, 3.68, 41.15], [-0.91, 6.3, 40.56], [-7.89, 7.61, 40.45], [-10.47, 5.15, 40.03], [-4.04, 3.55, 39.84], [-14.31, 4.72, 39.58], [-6.65, 5.86, 39.36], [-11.69, 7.01, 39.11], [-2.84, 5.41, 38.91], [-0.23, 2.96, 38.48], [-8.56, 4.26, 38.38], [-4.75, 6.89, 37.78], [-13.08, 5.58, 37.69], [-10.5, 2.79, 37.26], [-1.63, 4.39, 37.08], [-6.66, 3.23, 36.81], [-14.32, 7.34, 36.6], [-9.28, 6.18, 36.34], [-2.82, 7.78, 36.14], [-5.44, 4.99, 35.72], [-12.41, 3.68, 35.61], [-0.91, 6.3, 35.02], [-7.89, 7.61, 34.92], [-10.47, 5.15, 34.5], [-4.04, 3.55, 34.31], [-14.31, 4.72, 34.04], [-6.65, 5.86, 33.83], [-11.69, 7.01, 33.57], [-2.84, 5.41, 33.38], [-0.23, 2.96, 32.95], [-8.56, 4.26, 32.84], [-4.75, 6.89, 32.25], [-13.08, 5.58, 32.16], [-10.5, 2.79, 31.73], [-1.63, 4.39, 31.54], [-6.64, 3.27, 31.21], [-14.32, 7.32, 31.06], [-9.2, 6.22, 30.93], [-2.9, 7.85, 30.58], [-5.46, 5.11, 30.14], [-12.47, 3.59, 30.17], [-1.05, 6.24, 29.54], [-7.92, 7.66, 29.4], [-10.57, 5.12, 29.32], [-4.13, 3.65, 28.72], [-14.42, 4.62, 28.7], [-6.59, 6.03, 28.21], [-11.5, 7.06, 28.27], [-2.78, 5.33, 27.6], [-0.11, 2.78, 27.44], [-8.75, 4.54, 27.6], [-13.18, 5.81, 27.04], [-9.96, 2.73, 26.1], [-1.77, 3.78, 26.07], [-14.42, 7.52, 25.98], [-12.21, 3.97, 25.56], [-1.16, 0.82, 50.52], [-14.26, 9.84, 50.69], [-11.67, 1.83, 50.21], [-3.4, 10.26, 49.96], [-0.28, 8.31, 49.38], [-4.64, 1.6, 48.52], [-13.01, 0.37, 48.86], [-10.41, 8.05, 48.52], [-1.88, 9.72, 48.12], [-6.73, 8.52, 47.96], [-14.29, 2.07, 47.6], [-9.23, 0.93, 47.42], [-2.76, 2.53, 47.0], [-5.45, 10.17, 46.75], [-12.36, 8.98, 46.79], [-0.86, 0.98, 46.07], [-7.87, 2.39, 46.02], [-10.46, 10.43, 45.6], [-4.07, 8.8, 45.28], [-14.27, 9.93, 45.1], [-6.65, 0.61, 44.9], [-11.69, 1.76, 44.64], [-2.84, 0.16, 44.45], [-0.23, 8.21, 44.02], [-8.56, 9.51, 43.91], [-4.75, 1.64, 43.32], [-13.08, 0.33, 43.23], [-10.5, 8.04, 42.8], [-1.63, 9.64, 42.61], [-6.66, 8.47, 42.34], [-14.32, 2.09, 42.13], [-9.28, 0.93, 41.87], [-2.82, 2.54, 41.68], [-5.44, 10.24, 41.25], [-12.41, 8.93, 41.15], [-0.91, 1.05, 40.56], [-7.89, 2.36, 40.45], [-10.47, 10.4, 40.03], [-4.04, 8.8, 39.84], [-14.31, 9.97, 39.58], [-6.65, 0.61, 39.36], [-11.69, 1.76, 39.11], [-2.84, 0.16, 38.91], [-0.23, 8.21, 38.48], [-8.56, 9.51, 38.38], [-4.75, 1.64, 37.78], [-13.08, 0.33, 37.69], [-10.5, 8.04, 37.26], [-1.63, 9.64, 37.08], [-6.66, 8.47, 36.81], [-14.32, 2.09, 36.6], [-9.28, 0.93, 36.34], [-2.82, 2.54, 36.14], [-5.44, 10.24, 35.72], [-12.41, 8.93, 35.61], [-0.91, 1.05, 35.02], [-7.89, 2.36, 34.92], [-10.47, 10.4, 34.5], [-4.04, 8.8, 34.31], [-14.31, 9.97, 34.04], [-6.65, 0.61, 33.83], [-11.69, 1.76, 33.57], [-2.84, 0.16, 33.38], [-0.23, 8.21, 32.95], [-8.56, 9.51, 32.84], [-4.75, 1.64, 32.25], [-13.08, 0.33, 32.16], [-10.5, 8.04, 31.73], [-1.63, 9.64, 31.54], [-6.65, 8.52, 31.25], [-14.38, 2.04, 31.08], [-9.2, 0.96, 30.82], [-2.89, 2.62, 30.56], [-5.47, 10.29, 30.04], [-12.34, 8.95, 30.13], [-1.04, 1.08, 29.48], [-7.85, 2.37, 29.33], [-10.34, 10.41, 28.97], [-4.07, 8.82, 28.68], [-14.21, 10.13, 28.75], [-6.6, 0.69, 28.11], [-11.35, 1.88, 27.98], [-3.05, 0.34, 27.7], [-0.31, 8.35, 27.84], [-8.62, 9.6, 26.97], [-12.82, 0.25, 26.86], [-9.91, 7.31, 26.48], [-1.21, 10.09, 26.4], [-13.97, 1.99, 25.67], [-11.85, 8.6, 25.32]], "relaxed_positions_A": [[-6.72, 0.41, 6.91], [-2.83, 2.4, 7.02], [-2.38, 5.27, 8.03], [-3.95, 9.78, 7.63], [-3.86, 7.31, 8.32], [-1.61, 0.28, 7.85], [-1.94, 3.52, 8.11], [-5.68, 10.09, 8.12], [-5.46, 2.6, 7.38], [-7.64, 6.22, 8.55], [-7.75, 3.46, 8.06], [-6.34, 8.5, 8.69], [-5.73, 0.83, 9.49], [-2.36, 2.92, 9.78], [-5.26, 5.77, 9.75], [-1.76, 7.61, 9.81], [-1.43, 10.44, 10.66], [-0.09, 5.06, 10.97], [-15.29, 2.29, 10.95], [-2.67, 5.15, 11.12], [-2.12, 8.81, 11.13], [-5.98, 5.25, 11.32], [-6.45, 8.9, 11.32], [-3.84, 1.31, 11.33], [-3.9, 8.92, 11.33], [-5.21, 3.67, 11.76], [-5.62, 6.48, 12.61], [-1.34, 8.31, 12.71], [-6.31, 0.73, 12.75], [-2.03, 2.57, 12.85], [-2.44, 5.36, 13.79], [-3.74, 0.06, 14.04], [-3.82, 7.77, 14.11], [-1.21, 0.15, 14.15], [-1.69, 3.74, 14.19], [-5.51, 0.24, 14.31], [-5.03, 3.82, 14.35], [-7.65, 6.7, 14.4], [-7.57, 3.91, 14.46], [-6.27, 9.12, 14.72], [-5.86, 1.41, 15.66], [-2.49, 3.25, 15.75], [-5.17, 6.16, 15.79], [-1.79, 8.0, 15.89], [-1.38, 0.29, 16.83], [-0.08, 5.49, 17.09], [-0.0, 2.7, 17.15], [-2.62, 5.58, 17.19], [-2.14, 9.17, 17.23], [-5.97, 5.67, 17.35], [-6.45, 9.25, 17.39], [-3.83, 1.64, 17.44], [-3.91, 9.34, 17.5], [-5.21, 4.05, 17.76], [-5.62, 6.84, 18.7], [-1.34, 8.68, 18.8], [-6.31, 1.09, 18.83], [-2.03, 2.93, 18.93], [-2.41, 5.71, 19.8], [-3.76, 0.45, 20.07], [-3.8, 8.06, 20.22], [-1.28, 0.57, 20.22], [-1.68, 4.1, 20.26], [-5.51, 0.58, 20.43], [-4.98, 4.1, 20.44], [-7.58, 7.07, 20.51], [-7.56, 4.28, 20.57], [-6.24, 9.44, 20.78], [-5.89, 1.77, 21.75], [-2.38, 3.49, 21.82], [-5.26, 6.38, 21.6], [-1.81, 8.54, 22.07], [-1.33, 0.74, 22.95], [-15.16, 6.08, 23.05], [-0.06, 3.28, 23.07], [-2.17, 6.56, 24.36], [-2.31, 9.76, 23.28], [-5.67, 5.9, 23.3], [-6.2, 9.04, 23.57], [-3.77, 2.23, 23.61], [-4.02, 10.21, 23.25], [-5.32, 4.13, 23.43], [-4.7, 7.07, 24.28], [-1.74, 9.06, 24.94], [-14.37, 0.41, 6.91], [-10.48, 2.4, 7.02], [-10.04, 5.27, 8.03], [-11.6, 9.78, 7.63], [-11.51, 7.31, 8.32], [-9.26, 0.28, 7.85], [-9.59, 3.52, 8.11], [-13.34, 10.09, 8.12], [-13.12, 2.6, 7.38], [-15.29, 6.22, 8.55], [-0.1, 3.46, 8.06], [-14.0, 8.5, 8.69], [-13.38, 0.83, 9.49], [-10.01, 2.92, 9.78], [-12.91, 5.77, 9.75], [-9.42, 7.61, 9.81], [-9.09, 10.44, 10.66], [-7.74, 5.06, 10.97], [-7.63, 2.29, 10.95], [-10.32, 5.15, 11.12], [-9.77, 8.81, 11.13], [-13.64, 5.25, 11.32], [-14.1, 8.9, 11.32], [-11.5, 1.31, 11.33], [-11.55, 8.92, 11.33], [-12.87, 3.67, 11.76], [-13.28, 6.48, 12.61], [-8.99, 8.31, 12.71], [-13.97, 0.73, 12.75], [-9.69, 2.57, 12.85], [-10.1, 5.36, 13.79], [-11.4, 0.06, 14.04], [-11.48, 7.77, 14.11], [-8.86, 0.15, 14.15], [-9.34, 3.74, 14.19], [-13.17, 0.24, 14.31], [-12.69, 3.82, 14.35], [-15.3, 6.7, 14.4], [-15.22, 3.91, 14.46], [-13.92, 9.12, 14.72], [-13.51, 1.41, 15.66], [-10.14, 3.25, 15.75], [-12.82, 6.16, 15.79], [-9.45, 8.0, 15.89], [-9.04, 0.29, 16.83], [-7.74, 5.49, 17.09], [-7.66, 2.7, 17.15], [-10.28, 5.58, 17.19], [-9.79, 9.17, 17.23], [-13.62, 5.67, 17.35], [-14.1, 9.25, 17.39], [-11.48, 1.64, 17.44], [-11.56, 9.34, 17.5], [-12.86, 4.05, 17.76], [-13.28, 6.84, 18.7], [-8.99, 8.68, 18.8], [-13.97, 1.09, 18.83], [-9.69, 2.93, 18.93], [-10.02, 5.76, 19.85], [-11.45, 0.56, 20.31], [-11.45, 8.08, 20.25], [-8.81, 0.47, 20.19], [-9.3, 4.13, 20.26], [-13.23, 0.55, 20.41], [-12.65, 4.04, 20.3], [-0.03, 7.03, 20.47], [-15.21, 4.21, 20.52], [-13.86, 9.39, 20.8], [-13.72, 1.59, 21.83], [-10.01, 3.73, 21.9], [-12.82, 6.21, 21.46], [-9.34, 8.52, 22.31], [-9.08, 0.85, 22.7], [-7.48, 6.13, 23.33], [-7.65, 3.05, 23.15], [-10.01, 6.14, 23.32], [-9.5, 9.83, 23.58], [-13.36, 6.11, 23.16], [-14.3, 9.74, 23.42], [-11.43, 1.97, 23.1], [-11.26, 10.05, 24.06], [-12.64, 4.49, 23.72], [-12.48, 7.56, 23.79], [-8.32, 9.7, 24.98], [-1.16, 6.06, 50.62], [-14.26, 4.58, 50.8], [-11.68, 7.07, 50.31], [-3.41, 5.0, 50.07], [-0.28, 3.05, 49.48], [-4.64, 6.84, 48.63], [-13.02, 5.61, 48.97], [-10.41, 2.79, 48.63], [-1.88, 4.46, 48.22], [-6.73, 3.26, 48.07], [-14.29, 7.31, 47.7], [-9.24, 6.17, 47.53], [-2.77, 7.77, 47.1], [-5.45, 4.91, 46.85], [-12.37, 3.72, 46.89], [-0.87, 6.22, 46.18], [-7.87, 7.63, 46.13], [-10.47, 5.17, 45.7], [-4.07, 3.54, 45.38], [-14.28, 4.67, 45.21], [-6.65, 5.85, 45.0], [-11.7, 7.0, 44.75], [-2.84, 5.4, 44.55], [-0.23, 2.95, 44.12], [-8.57, 4.25, 44.02], [-4.75, 6.88, 43.42], [-13.09, 5.57, 43.33], [-10.51, 2.78, 42.9], [-1.63, 4.39, 42.72], [-6.67, 3.22, 42.45], [-14.32, 7.33, 42.24], [-9.28, 6.17, 41.98], [-2.83, 7.77, 41.78], [-5.44, 4.98, 41.36], [-12.41, 3.67, 41.25], [-0.92, 6.29, 40.66], [-7.89, 7.6, 40.56], [-10.47, 5.15, 40.14], [-4.04, 3.54, 39.95], [-14.31, 4.71, 39.68], [-6.65, 5.85, 39.47], [-11.7, 7.0, 39.21], [-2.84, 5.4, 39.02], [-0.23, 2.95, 38.59], [-8.57, 4.25, 38.48], [-4.75, 6.88, 37.89], [-13.09, 5.57, 37.8], [-10.51, 2.78, 37.37], [-1.63, 4.39, 37.18], [-6.67, 3.22, 36.91], [-14.32, 7.33, 36.7], [-9.28, 6.17, 36.44], [-2.83, 7.77, 36.24], [-5.44, 4.98, 35.82], [-12.41, 3.67, 35.72], [-0.92, 6.29, 35.13], [-7.89, 7.6, 35.02], [-10.47, 5.15, 34.6], [-4.04, 3.54, 34.41], [-14.31, 4.71, 34.14], [-6.65, 5.85, 33.93], [-11.7, 7.0, 33.68], [-2.84, 5.4, 33.48], [-0.23, 2.95, 33.05], [-8.57, 4.25, 32.95], [-4.75, 6.88, 32.35], [-13.09, 5.57, 32.26], [-10.51, 2.78, 31.83], [-1.63, 4.39, 31.65], [-6.62, 3.3, 31.31], [-14.33, 7.32, 31.15], [-9.21, 6.21, 31.0], [-2.91, 7.83, 30.66], [-5.44, 5.12, 30.2], [-12.48, 3.58, 30.26], [-1.07, 6.24, 29.58], [-7.92, 7.67, 29.47], [-10.57, 5.1, 29.38], [-4.13, 3.61, 28.81], [-14.41, 4.64, 28.74], [-6.58, 6.02, 28.27], [-11.44, 7.07, 28.31], [-2.86, 5.3, 27.59], [-0.09, 2.8, 27.46], [-8.85, 4.74, 27.48], [-13.14, 5.83, 27.08], [-9.94, 2.74, 26.1], [-1.79, 3.77, 26.1], [-14.42, 7.52, 25.99], [-12.21, 3.98, 25.57], [-1.16, 0.81, 50.62], [-14.26, 9.83, 50.8], [-11.68, 1.82, 50.31], [-3.41, 10.25, 50.07], [-0.28, 8.3, 49.48], [-4.64, 1.59, 48.63], [-13.02, 0.36, 48.97], [-10.41, 8.04, 48.63], [-1.88, 9.71, 48.22], [-6.73, 8.51, 48.07], [-14.29, 2.06, 47.7], [-9.24, 0.92, 47.53], [-2.77, 2.52, 47.1], [-5.45, 10.16, 46.85], [-12.37, 8.97, 46.89], [-0.87, 0.97, 46.18], [-7.87, 2.38, 46.13], [-10.47, 10.42, 45.7], [-4.07, 8.79, 45.38], [-14.28, 9.92, 45.21], [-6.65, 0.6, 45.0], [-11.7, 1.75, 44.75], [-2.84, 0.15, 44.55], [-0.23, 8.2, 44.12], [-8.57, 9.5, 44.02], [-4.75, 1.63, 43.42], [-13.09, 0.32, 43.33], [-10.51, 8.03, 42.9], [-1.63, 9.63, 42.72], [-6.67, 8.46, 42.45], [-14.32, 2.08, 42.24], [-9.28, 0.92, 41.98], [-2.83, 2.53, 41.78], [-5.44, 10.23, 41.36], [-12.41, 8.92, 41.25], [-0.92, 1.04, 40.66], [-7.89, 2.35, 40.56], [-10.47, 10.39, 40.14], [-4.04, 8.79, 39.95], [-14.31, 9.96, 39.68], [-6.65, 0.6, 39.47], [-11.7, 1.75, 39.21], [-2.84, 0.15, 39.02], [-0.23, 8.2, 38.59], [-8.57, 9.5, 38.48], [-4.75, 1.63, 37.89], [-13.09, 0.32, 37.8], [-10.51, 8.03, 37.37], [-1.63, 9.63, 37.18], [-6.67, 8.46, 36.91], [-14.32, 2.08, 36.7], [-9.28, 0.92, 36.44], [-2.83, 2.53, 36.24], [-5.44, 10.23, 35.82], [-12.41, 8.92, 35.72], [-0.92, 1.04, 35.13], [-7.89, 2.35, 35.02], [-10.47, 10.39, 34.6], [-4.04, 8.79, 34.41], [-14.31, 9.96, 34.14], [-6.65, 0.6, 33.93], [-11.7, 1.75, 33.68], [-2.84, 0.15, 33.48], [-0.23, 8.2, 33.05], [-8.57, 9.5, 32.95], [-4.75, 1.63, 32.35], [-13.09, 0.32, 32.26], [-10.51, 8.03, 31.83], [-1.63, 9.63, 31.65], [-6.65, 8.52, 31.33], [-14.4, 2.01, 31.16], [-9.16, 0.97, 30.91], [-2.88, 2.58, 30.64], [-5.46, 10.3, 30.15], [-12.32, 8.96, 30.2], [-1.06, 1.06, 29.5], [-7.88, 2.45, 29.44], [-10.28, 10.41, 29.03], [-4.1, 8.82, 28.75], [-14.18, 10.15, 28.78], [-6.63, 0.73, 28.24], [-11.28, 1.88, 28.03], [-3.08, 0.31, 27.72], [-0.27, 8.35, 27.87], [-8.62, 9.65, 26.92], [-12.77, 0.28, 26.9], [-9.88, 7.31, 26.49], [-1.22, 10.07, 26.42], [-13.95, 1.98, 25.69], [-11.84, 8.62, 25.31]], "largest_force_eV_per_A": 0.025}, "notes_on_the_results": {"warnings": ["Ba₂TiO₄'s bare levels, and so the dipole, are those of its partly filled plane, and may be far from a real surface's. So may the line-up, where the crystals hardly bond.", "Alone, the slab of MgAs₄ has states deep in its gap, as a face that isn't fully reconstructed does. Its bare levels, the dipole and the work may therefore be far from a real surface's, and so may the line-up where the crystals hardly bond.", "The joined cell has next to no gap in r²SCAN, so the offsets depend on how the states there are filled.", "The joined cell has rearranged, moving an atom of O in Ba₂TiO₄ by 1.3 Å, and another search could end elsewhere.", "Alone, the slab of Ba₂TiO₄ has rearranged, moving an atom of Ba by 1.3 Å. Its bare levels are that slab's, and the work is measured against it."]}, "run_times": ["structure search with the learned potential PET-MAD and D3 (348 atoms): 2,267 s on 16 vCPUs (AMD EPYC).", "r²SCAN+rVV10 potentials and edges of a bulk crystal in our DFT code, 2 runs (20 to 28 atoms): 9 to 15 s each on 16 vCPUs (AMD EPYC).", "HSE06 band edges of a bulk crystal in our DFT code (28 atoms): 9 s on 60 vCPUs (AMD EPYC).", "HSE06 band edges of a bulk crystal in our DFT code (20 atoms): 27 s on 16 vCPUs (AMD EPYC).", "r²SCAN+rVV10 relaxation of a slab in our DFT code, 2 runs (348 atoms): 2,457 to 2,946 s each on 60 vCPUs (AMD EPYC).", "r²SCAN+rVV10 single point of a slab in our DFT code, 2 runs (348 atoms): 601 to 1,249 s each on 60 vCPUs (Intel Xeon).", "r²SCAN+rVV10 relaxation of a slab in our DFT code, 3 runs (168 to 180 atoms): 499 to 1,320 s each on 16 vCPUs (Intel Xeon).", "r²SCAN+rVV10 single point of a slab in our DFT code, 3 runs (168 to 180 atoms): 136 to 242 s each on 16 vCPUs (AMD EPYC, Intel Xeon).", "r²SCAN+rVV10 relaxation of a slab in our DFT code, with no result as it stopped with an error, 4 runs: 1,053 to 1,782 s each on 16 vCPUs (AMD EPYC, Intel Xeon).", "r²SCAN+rVV10 single point of a slab in our DFT code, with no result as it stopped with an error, 4 runs: 910 to 1,447 s each on 16 vCPUs (AMD EPYC, Intel Xeon)."]}